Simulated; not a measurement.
{"property": "ideal biaxial strength", "host": "HfO2", "host_structure": "baddeleyite", "load": "biaxial tension in (0 0 1)", "series": ["Ideal strengths of baddeleyite HfO2", "The ideal strength of baddeleyite crystals in biaxial tension in (0 0 1)"], "definition": "The crystal is stretched equally along x and y, in (0 0 1), as in a strained film. It is free along the normal, and its atoms relax. The stress is the mean of xx and yy. The x axis is along [0 1 0]. The ideal strength is the first peak of the true stress against the engineering strain, along a path that keeps the cell's periodicity and the symmetry that the load leaves. It is an upper bound for a crystal with no defects, and real ones usually fail far below it.", "method": "r²SCAN, PBEsol and RPBE each relaxed the crystal and followed its own path, in VASP 6.6.1 (a patched build), in a cell of 12 atoms with 160 k-points and Gaussian smearing of 0.07 eV. All values are from plane waves to 600 eV and the PAW datasets Hf_sv_GW and O_GW_new. Stresses were corrected for the basis's Pulay stress. An optimiser of ours relaxed whatever the load's symmetry leaves free, until what was left should change the stress by about 1% or 0.02 GPa, though a point, even the peak, can be some 6% high where the crystal is about to give way. The highest point was then nudged, within that symmetry, and relaxed again more tightly. A fall of under 2% or 0.03 GPa isn't counted as a peak. The peak is the highest calculated point, so its strain can be off by half a step, and its stress can be about 2% low. HSE06 is a single point at r²SCAN's peak, on 20 k-points. Its stress is the slope of its energy along that path, with r²SCAN's change to the finer mesh added, so it only estimates its own peak. The runs had no spin. r²SCAN's path was tested near its highest stress, and further back if it was unstable there. The test took the phonons by finite displacements (Phonopy), at the 2 wavevectors of a supercell of 24 atoms with 24 k-points, and long waves in every direction from the elastic constants under that stress. It misses instabilities at other wavevectors, and any that has healed by that strain. Wavevectors are in the conventional cell's reciprocal vectors. Gaps are those on the k-mesh. There is no spin–orbit coupling, zero-point motion or temperature.", "known_errors": "Values of this sort haven't been checked against measurements. In a sample of cases, a finer k-mesh with less smearing moved most peaks by under 1%, but several metals' by up to 7%. Where a curve pauses, the mesh can also decide whether that pause counts as the first peak, and so change the value severalfold. Single points in a second code, our DFT code, on the same structures gave most peak stresses within 2%, and all over 1 GPa within 6%. Where PBEsol's peak was estimated in the same way as HSE06's, as a test, it missed that functional's own by 1% at the median, but by over 10% in a few cases.", "peak_stress_GPa": {"r2SCAN": 20.2, "PBEsol": 19.7, "RPBE": 11.1, "HSE06": 18.2}, "agreement": "The methods span 9.1 GPa, or 53% of their mean size.", "strain_at_the_peak_percent": {"r2SCAN": 5.7, "PBEsol": 6.0, "RPBE": 3.8}, "how_the_path_ends": {"r2SCAN": "The stress passes through a smooth peak.", "PBEsol": "The stress falls steeply or the crystal gives way between the peak and a strain of 6.2%.", "RPBE": "The stress falls steeply or the crystal gives way between the peak and a strain of 4.0%."}, "earlier_instability": "In r²SCAN no tested phonon or long wave is clearly unstable at a strain of 5.5%, where the stress is 99% of its highest.", "peak_stress_over_modulus_under_this_load_r2SCAN": 0.045, "unstrained_crystal": {"space_group": "P2_1/c (14)", "conventional_cell_to_which_the_indices_refer": {"r2SCAN": {"a_ang": 5.109, "b_ang": 5.18, "c_ang": 5.281, "beta": 99.51}, "PBEsol": {"a_ang": 5.096, "b_ang": 5.178, "c_ang": 5.265, "beta": 99.64}, "RPBE": {"a_ang": 5.199, "b_ang": 5.238, "c_ang": 5.393, "beta": 99.74}}, "modulus_under_this_load_from_the_elastic_constants_r2SCAN_GPa": 448, "the_same_from_a_parabola_through_the_path's_first_three_points_r2SCAN_GPa": 450, "structure_r2SCAN": {"cell_ang": [[0.0, -5.109, 0.0], [5.18, 0.0, 0.0], [0.0, 0.873, 5.208]], "atoms_ang": ["Hf 0.217 -1.232 1.083", "Hf 2.807 -3.441 1.522", "Hf 4.963 -3.004 4.126", "Hf 2.373 -0.795 3.687", "O 1.741 -0.065 1.782", "O 4.331 -4.608 0.822", "O 3.439 -4.171 3.426", "O 0.849 0.372 4.386", "O 3.926 -1.869 2.498", "O 1.336 -2.803 0.106", "O 1.254 -2.367 2.710", "O 3.844 -1.433 5.102"]}}, "path_r2SCAN": {"columns": ["strain_percent", "stress_GPa", "energy_meV_per_atom", "volume_change_percent", "strain_along_z_percent", "the_Hf–O_bond_that_stretches_most_ang", "gap_eV"], "rows": ["0.0 | 0.01 | 0.0 | 0.0 | 0.0 | 2.231 | 4.55", "0.8 | 3.52 | 2.0 | 0.9 | -0.7 | 2.245 | 4.52", "2.0 | 8.51 | 12.4 | 2.2 | -1.7 | 2.268 | 4.48", "4.0 | 15.9 | 47.8 | 4.7 | -3.2 | 2.319 | 4.4", "5.0 | 18.7 | 72.9 | 6.2 | -3.7 | 2.376 | 4.37", "5.5 | 20.0 | 86.9 | 6.9 | -3.9 | 2.403 | 4.35", "5.7 | 20.2 | 93.0 | 7.4 | -3.9 | 2.433 | 4.36", "6.0 | 19.9 | 101.5 | 8.2 | -3.7 | 2.502 | 4.39"]}, "tests_of_stability_r2SCAN": {"columns": ["strain_percent", "lowest_phonon", "stiffness_of_the_softest_long_wave_GPa"], "rows": ["5.5 | 2.45 THz at q = (0.5, 0.5, -0.5) | 43.4"]}, "path_PBEsol_strain_percent_and_stress_GPa": "0.0 0.0; 0.8 3.37; 2.0 8.19; 4.0 15.3; 5.0 18.0; 6.0 19.7", "path_RPBE_strain_percent_and_stress_GPa": "0.0 0.0; 0.8 2.92; 1.4 5.01; 1.7 6.0; 2.0 6.98; 2.5 8.49; 3.0 9.84; 3.5 11.0; 3.8 11.1", "at_the_highest_stress_r2SCAN": {"space_group": "P2_1/c (14)", "stresses_xx_yy_zz_yz_xz_xy_GPa_tension_positive": [21.4, 19.0, 0.0, 0.0, 0.0, 0.0], "bonds_in_the_cell_with_their_lengths_unstrained_and_here_ang": ["4 Hf–O: 2.23 to 2.43", "4 Hf–O: 2.04 to 2.13", "2 O–O: 2.57 to 2.66", "4 Hf–O: 2.05 to 2.12", "4 Hf–O: 2.14 to 2.19", "4 O–O: 2.53 to 2.58", "4 Hf–O: 2.16 to 2.19", "4 Hf–O: 2.14 to 2.10", "4 Hf–O: 2.24 to 2.19"], "structure": {"cell_ang": [[0.0, -5.4, 0.0], [5.476, 0.0, 0.0], [0.0, 1.094, 5.005]], "atoms_ang": ["Hf 0.268 -1.245 1.045", "Hf 3.006 -3.608 1.457", "Hf 5.208 -3.061 3.960", "Hf 2.470 -0.698 3.547", "O 1.887 -0.003 1.655", "O 4.625 -4.850 0.847", "O 3.589 -4.303 3.349", "O 0.851 0.544 4.158", "O 4.162 -1.987 2.366", "O 1.424 -2.866 0.137", "O 1.314 -2.319 2.639", "O 4.052 -1.440 4.868"]}}, "gaps_there_on_HSE06's_mesh_eV": {"HSE06": 5.66, "r2SCAN": 4.55}, "run_times": ["r²SCAN relaxation of the crystal, in VASP (12 atoms): 410 s on 32 vCPUs (AMD EPYC).", "r²SCAN relaxations along the path, in VASP, 3 runs (12 atoms): 1,319 to 1,746 s each on 32 vCPUs (AMD EPYC, Intel Xeon).", "HSE06 single point at the peak, in VASP (12 atoms): 751 s on 32 vCPUs (AMD EPYC).", "r²SCAN single point at the peak, in VASP (12 atoms): 30 s on 32 vCPUs (Intel Xeon).", "r²SCAN phonons and stiffness of the unstrained crystal, in VASP (24 atoms): 1,465 s on 32 vCPUs (Intel Xeon).", "r²SCAN phonons and stiffness of the strained crystal, in VASP (24 atoms): 2,243 s on 32 vCPUs (Intel Xeon).", "PBEsol relaxation of the crystal, in VASP (12 atoms): 222 s on 32 vCPUs (AMD EPYC).", "PBEsol relaxations along the path, in VASP, 2 runs (12 atoms): 1,142 to 1,516 s each on 32 vCPUs (AMD EPYC, Intel Xeon).", "RPBE relaxation of the crystal, in VASP (12 atoms): 280 s on 32 vCPUs (AMD EPYC).", "RPBE relaxations along the path, in VASP, 2 runs (12 atoms): 298 to 1,210 s each on 32 vCPUs (AMD EPYC)."]}